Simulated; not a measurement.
{"film": "amorphous InGaZnO₄", "defect": "an oxygen vacancy", "series": "Oxygen vacancies in amorphous InGaZnO₄, from site to site", "method": "Plane-wave PAW DFT in our DFT code, at the one k-point (¼, ¼, ¼) and at the film's own fixed lattice. r²SCAN found the structures, with the middle of a smooth cutoff at 330 eV in the searches and then at 540 eV. HSE06, DD-PBE0 and HISS are single points at those structures, at 510 eV. DD-PBE0 has 1/ε∞ = 0.276 of exact exchange, by the film's calculated ε∞, and HISS is a double range-separated hybrid. An even number of electrons was relaxed without spin, and then tested for a lower magnetic state in r²SCAN, but in the hybrids only at saddles with a narrow gap. \"HSE06, relaxed\" is no single point, but has each structure converged again in HSE06. At each charge DFT relaxed starting structures about the site, and for a full shell that stayed there a learned potential proposed more. The lowest form at the site was taken, which needn't be the lowest in the cell. Where hops were searched, it then settled, step by step, into any lower minimum that it reaches with its electrons kept, either over less than 0.2 eV or, if that minimum is no hop away, by a way no higher than its lowest hop. Values are for the settled form unless they say otherwise. A vacancy lies at that O site of the perfect film which is left over when all O are matched to those by the least movement, so it can move while trapped electrons stay on some of the same metals. An ionised one often settles at another site, and its main level then includes that move. Annealing, which wasn't done, would let an ionised one find lower sites and the glass close up further about it, and so raise its levels. A hop moves an O or H by over 1.5 Å to another site, or changes what an H is bonded to. It keeps any trapped electrons at every minimum and saddle on its way, and in r²SCAN has a barrier back of at least 0.15 eV. Its barrier is r²SCAN's highest saddle over the start, with no zero-point energy or correction for images. Where it has several, those within 0.1 eV of that one were tested too, and some lower ones, as where its prefactor is large. Its rate adds the waiting time over any of them that lengthens the wait by a quarter or more in some method. An untested one may still be the slowest. A rate is along that one way, and counts no time in any minimum but the start. A hop's end may fall further. A single hop may be undone, so these aren't the activation energies of diffusion. Climbing-image nudged elastic bands (NEBs) ran towards the likeliest neighbouring minima. A saddle was sought at each hump, and any that converged was relaxed down both sides, until saddles, or NEBs with no hump, joined the two ends, or a few rounds had run. The lowest hops found are given, with each sort of end in turn. Rates are from harmonic transition-state theory with quantum modes and no thermal expansion, times Skodje and Truhlar's tunnelling factor for a parabolic barrier. A prefactor is one saddle's rate divided by exp(−barrier/kT), so it includes the zero-point energy, which the barrier leaves out. Every method's rate has r²SCAN's prefactor, in which any other mode within 15 cm⁻¹ of zero counts as 15. The modes are the whole cell's, at the lower cutoff. Structures and charges are r²SCAN's. In, Ga and Zn count as bonded to O within 2.65, 2.35 and 2.5 Å, and to H within 2.45, 2.2 and 2.25. A bond to O is broken or made if it passes that by 0.15 Å on both sides. Coordinates are in Å from the O, the vacant site, the H or the middle of two H.", "film's_making": "The film is modelled by 8 cubic, periodic and stoichiometric cells of 168 atoms, with no surface and no hydrogen of their own. A learned potential cooled each from a melt, at 10 K/ps from 1,900 to 700 K, at no pressure. r²SCAN relaxed the cells to zero pressure, though a cube keeps a shear stress of about 1 GPa, and aged them: it put a vacancy (neutral, and +2) or a proton at each O, or a hydride beside each metal atom, relaxed, undid that and relaxed again, and kept any form that was over 0.04 eV lower with no O–O or metal–metal bond. A wider search can still find lower ones. A sputtered or ALD film isn't made so, and its structure may differ.", "known_errors": "At 34 sites r²SCAN's search was repeated with twice the effort and another seed. Of their 50 lowest barriers, 37 stayed within 0.05 eV. The rest moved by a median of 24%, and three several-fold, mostly as the defect began in another form. At the full cutoff and with opposite finite differences, 12 hops' r²SCAN prefactors moved by 0.08 of a decade (root mean square; 20%), but the harmonic approximation itself wasn't tested. Converged again in cells eight times as large, in r²SCAN at the lower cutoff, 61 barriers moved by 0.10 eV (root mean square; 12% of their mean), and most where the defect rearranges the film widely. Nine more had saddles whose filled level lay over r²SCAN's conduction edge or within 0.3 eV of it, and at least four of those ionised. Even with their electrons kept at the defect, the nine fell by 25% on average (17% in HSE06 at those structures), and two by over 75%. At the same structures, 31 r²SCAN barriers differed in VASP by 0.05 eV (root mean square; 6%). Against the RPA at the same structures, 36 barriers of defects with H were on average 12% lower in r²SCAN, and 7 to 8% in HSE06 and DD-PBE0, while HISS's scattered by 12%. For 24 of bare vacancies, the root mean square difference was 5% in HSE06 and DD-PBE0, 10% in r²SCAN and 14% in HISS. ", "lab_check": "We found no measured barrier or rate that is known to be this defect's, so these values are unchecked. Models of films' anneals and transistors' drift that were built on like calculations have missed their tests against measurements.", "cell": {"atoms": "In24 Ga24 Zn24 O96", "side_Å": 12.92, "film's_density_g/cm³": 5.84}, "site": "cell 8, site 121 (GaZn2), an O that was chosen at random, apart from its cell's others", "charges": [{"charge": "+2", "start": {"vacant_O_site_in_the_perfect_film": {"its_metals_(and_how_many_O_each_has)": "Ga at 1.80 Å (4 O), Zn at 1.92 Å (4 O), Zn at 1.98 Å (5 O)", "Bader_charge_e": -1.31, "electron's_potential_energy_over_the_mean_at_O_eV": 0.68}}, "search": "11 relaxations at neighbouring places, 27 NEBs and 32 saddles, after pooling with another search in this cell", "hops": [{"hop": "the vacancy moves", "saddles_on_the_way": 4, "at_the_highest": "a rearrangement on the way", "film's_change": {"furthest_move": "O by 1.58 Å", "move_over_0.5_Å": "5 O, 1 Ga and 1 Zn", "bonds_broken": "2 In–O, 2 Ga–O and 2 Zn–O", "bonds_made": "1 In–O, 1 Ga–O and 1 Zn–O"}, "saddle": {"its_unstable_mode_moves_most": "O", "moving_O's_metals": "Ga at 2.03 Å (5 O), In at 2.05 Å (6 O), In at 2.11 Å (6 O)", "atoms_within_3.5_Å_of_the_moving_O_xyz": "O 0.00 0.00 0.00; Ga 0.44 0.04 -1.98; In -0.29 -1.78 0.97; In -1.09 1.76 0.38; O -1.01 1.24 -1.87; Ga -2.45 -0.38 -1.19; O 0.42 -1.82 -2.05; O 0.84 2.70 0.16; O 2.28 0.08 -1.69; In 2.49 1.48 -0.05; O -2.25 -1.87 -0.25; O 0.78 -0.88 2.81; O 1.84 -2.35 0.65; Zn 2.20 -1.93 -1.12; O -3.21 1.02 -0.23", "imaginary_wavenumber_cm⁻¹": 134}, "end": {"metals_about_the_emptied_site": "In2Ga2"}, "end_over_the_start_eV": {"r²SCAN": 0.73, "HSE06": 0.72, "DD-PBE0": 0.73, "HISS": 0.75, "HSE06, relaxed": 0.7}, "barrier_eV": {"r²SCAN": 0.95, "HSE06": 1.01, "DD-PBE0": 1.02, "HISS": 1.1, "HSE06, relaxed": 1.0}, "barrier's_range_across_methods": {"eV": 0.15, "percent_of_their_mean": 15}, "zero-point_change_eV": -0.02, "other_saddles_that_slow_it": [{"over_r²SCAN's_highest_eV": {"r²SCAN": -0.01, "HSE06": 0.01, "DD-PBE0": 0.03, "HISS": 0.08}, "imaginary_wavenumber_cm⁻¹": 109, "zero-point_change_eV": -0.03, "prefactor_THz": {"100 °C": 20.0, "250 °C": 18.0, "400 °C": 18.0}}], "rates": {"100 °C": {"prefactor_THz": 7.0, "log10_of_the_rate_per_second": {"r²SCAN": -0.1, "HSE06": -1.0, "DD-PBE0": -1.2, "HISS": -2.7, "HSE06, relaxed": -0.9}, "range_in_decades": 2.6}, "250 °C": {"prefactor_THz": 6.7, "log10_of_the_rate_per_second": {"r²SCAN": 3.5, "HSE06": 2.9, "DD-PBE0": 2.8, "HISS": 1.7, "HSE06, relaxed": 3.0}, "range_in_decades": 1.8}, "400 °C": {"prefactor_THz": 6.6, "log10_of_the_rate_per_second": {"r²SCAN": 5.6, "HSE06": 5.1, "DD-PBE0": 5.0, "HISS": 4.2, "HSE06, relaxed": 5.1}, "range_in_decades": 1.4}}, "notes": ["Its rates count the other saddle given too, while the barrier and the prefactor beside them are those of r²SCAN's highest alone. A height over it is from single points at both saddles, as the search left them, with spin tested only at a narrow gap. Relaxed HSE06 takes HSE06's."]}, {"hop": "the vacancy moves", "saddles_on_the_way": 2, "film's_change": {"furthest_move": "O by 1.77 Å", "move_over_0.5_Å": "4 O, 1 Zn, 5 Ga and 1 In", "bonds_broken": "2 In–O, 3 Ga–O and 3 Zn–O", "bonds_made": "2 In–O, 6 Ga–O and 1 Zn–O"}, "saddle": {"its_unstable_mode_moves_most": "O", "moving_O's_metals": "Ga at 1.74 Å (4 O), Zn at 1.86 Å (4 O)", "atoms_within_3.5_Å_of_the_moving_O_xyz": "O 0.00 0.00 0.00; Ga 1.45 0.54 -0.79; Zn -1.83 0.00 -0.33; O 2.30 1.20 0.75; Ga 1.42 0.82 2.28; O -2.37 -1.46 0.94; O 1.13 -0.84 2.90; O 2.92 -0.44 -1.43; O -2.43 -0.65 -2.11; O 1.84 2.13 -1.77; O -2.92 1.72 0.08; O -1.44 2.05 -2.36", "imaginary_wavenumber_cm⁻¹": 87}, "end": {"metals_about_the_emptied_site": "InGaZn2"}, "end_over_the_start_eV": {"r²SCAN": 0.53, "HSE06": 0.5, "DD-PBE0": 0.51, "HISS": 0.58, "HSE06, relaxed": 0.49}, "barrier_eV": {"r²SCAN": 1.05, "HSE06": 1.02, "DD-PBE0": 1.03, "HISS": 1.09, "HSE06, relaxed": 1.0}, "barrier's_range_across_methods": {"eV": 0.09, "percent_of_their_mean": 9}, "zero-point_change_eV": -0.01, "rates": {"100 °C": {"prefactor_THz": 11.0, "log10_of_the_rate_per_second": {"r²SCAN": -1.2, "HSE06": -0.7, "DD-PBE0": -0.8, "HISS": -1.7, "HSE06, relaxed": -0.5}, "range_in_decades": 1.2}, "250 °C": {"prefactor_THz": 11.0, "log10_of_the_rate_per_second": {"r²SCAN": 2.9, "HSE06": 3.2, "DD-PBE0": 3.1, "HISS": 2.5, "HSE06, relaxed": 3.4}, "range_in_decades": 0.9}, "400 °C": {"prefactor_THz": 11.0, "log10_of_the_rate_per_second": {"r²SCAN": 5.2, "HSE06": 5.4, "DD-PBE0": 5.3, "HISS": 4.9, "HSE06, relaxed": 5.5}, "range_in_decades": 0.7}}}, {"hop": "the vacancy moves", "saddles_on_the_way": 2, "film's_change": {"furthest_move": "O by 1.82 Å", "move_over_0.5_Å": "3 O, 3 Zn, 3 Ga and 1 In", "bonds_broken": "2 In–O, 5 Ga–O and 4 Zn–O", "bonds_made": "3 In–O, 4 Ga–O and 4 Zn–O"}, "saddle": {"its_unstable_mode_moves_most": "Ga", "moving_O's_metals": "Zn at 2.08 Å (4 O), In at 2.12 Å (5 O), Zn at 2.27 Å (5 O), In at 2.35 Å (6 O)", "atoms_within_3.5_Å_of_the_moving_O_xyz": "O 0.00 0.00 0.00; Zn 0.31 0.66 1.95; In 0.23 0.75 -1.97; Zn -0.90 -1.87 0.92; In 2.27 -0.59 0.06; Ga -2.41 0.38 -0.31; O -1.21 -0.46 2.25; O 2.03 1.38 -0.97; O -0.50 -2.73 -0.85; O -1.98 0.73 -2.06; O -2.64 -1.37 -0.03; O 2.16 -0.24 2.14", "imaginary_wavenumber_cm⁻¹": 138}, "end": {"metals_about_the_emptied_site": "InGaZn"}, "end_over_the_start_eV": {"r²SCAN": 0.63, "HSE06": 0.64, "DD-PBE0": 0.64, "HISS": 0.62, "HSE06, relaxed": 0.64}, "barrier_eV": {"r²SCAN": 1.21, "HSE06": 1.25, "DD-PBE0": 1.25, "HISS": 1.31, "HSE06, relaxed": 1.25}, "barrier's_range_across_methods": {"eV": 0.09, "percent_of_their_mean": 8}, "zero-point_change_eV": -0.01, "rates": {"100 °C": {"prefactor_THz": 35.0, "log10_of_the_rate_per_second": {"r²SCAN": -2.8, "HSE06": -3.3, "DD-PBE0": -3.4, "HISS": -4.1, "HSE06, relaxed": -3.4}, "range_in_decades": 1.3}, "250 °C": {"prefactor_THz": 37.0, "log10_of_the_rate_per_second": {"r²SCAN": 1.9, "HSE06": 1.5, "DD-PBE0": 1.5, "HISS": 1.0, "HSE06, relaxed": 1.5}, "range_in_decades": 0.9}, "400 °C": {"prefactor_THz": 38.0, "log10_of_the_rate_per_second": {"r²SCAN": 4.5, "HSE06": 4.2, "DD-PBE0": 4.2, "HISS": 3.8, "HSE06, relaxed": 4.2}, "range_in_decades": 0.7}}}, {"hop": "the vacancy moves", "saddles_on_the_way": 2, "film's_change": {"furthest_move": "O by 2.39 Å", "move_over_0.5_Å": "7 O, 3 Zn, 4 Ga and 1 In", "bonds_broken": "4 In–O, 5 Ga–O and 2 Zn–O", "bonds_made": "3 In–O, 4 Ga–O and 1 Zn–O"}, "saddle": {"its_unstable_mode_moves_most": "O", "moving_O's_metals": "Zn at 1.82 Å (4 O), Zn at 1.90 Å (4 O)", "atoms_within_3.5_Å_of_the_moving_O_xyz": "O 0.00 0.00 0.00; Zn -1.06 0.71 1.29; Zn -0.55 -1.69 -0.68; O -0.76 0.66 -2.73; O 2.90 -0.40 0.27; Ga 2.34 -1.17 -1.35; In 0.80 1.86 -2.23; Ga 2.23 -0.58 1.96; O 1.10 -2.41 -1.62; O -2.79 -0.52 1.54; O 1.50 0.95 2.72; O 1.92 2.60 -0.52; O -1.38 -3.01 0.49; O 2.60 0.50 -2.17", "imaginary_wavenumber_cm⁻¹": 74}, "end": {"metals_about_the_emptied_site": "In2Zn2"}, "end_over_the_start_eV": {"r²SCAN": 0.31, "HSE06": 0.32, "DD-PBE0": 0.34, "HISS": 0.43, "HSE06, relaxed": 0.32}, "barrier_eV": {"r²SCAN": 1.3, "HSE06": 1.34, "DD-PBE0": 1.37, "HISS": 1.48, "HSE06, relaxed": 1.36}, "barrier's_range_across_methods": {"eV": 0.18, "percent_of_their_mean": 13}, "zero-point_change_eV": -0.02, "rates": {"100 °C": {"prefactor_THz": 49.0, "log10_of_the_rate_per_second": {"r²SCAN": -3.9, "HSE06": -4.4, "DD-PBE0": -4.8, "HISS": -6.3, "HSE06, relaxed": -4.7}, "range_in_decades": 2.4}, "250 °C": {"prefactor_THz": 48.0, "log10_of_the_rate_per_second": {"r²SCAN": 1.2, "HSE06": 0.7, "DD-PBE0": 0.5, "HISS": -0.6, "HSE06, relaxed": 0.6}, "range_in_decades": 1.7}, "400 °C": {"prefactor_THz": 48.0, "log10_of_the_rate_per_second": {"r²SCAN": 4.0, "HSE06": 3.6, "DD-PBE0": 3.4, "HISS": 2.6, "HSE06, relaxed": 3.5}, "range_in_decades": 1.3}}}]}, {"charge": "0", "start": {"vacant_O_site_in_the_perfect_film": {"its_metals_(and_how_many_O_each_has)": "Ga at 1.80 Å (4 O), Zn at 1.92 Å (4 O), Zn at 1.98 Å (5 O)", "Bader_charge_e": -1.31, "electron's_potential_energy_over_the_mean_at_O_eV": 0.68}, "trapped_electrons": {"of_the_highest_filled_level": "Ga with 3 O has 22% (and gains 0.71 e), Zn with 3 O has 21% (and gains 0.45 e)", "closest_of_those_metals": "Ga–Zn at 2.50 Å, against 3.29 in the perfect film"}}, "search": "12 relaxations at neighbouring places, 11 NEBs and 18 saddles", "ionising": "It can give electrons to the conduction band. In r²SCAN the lowest such way found has its top 0.66 eV over the start. That is only an upper bound, and has no rate, since the band lies well over its true edge at this k-point.", "hops": "None with a converged saddle and its electrons trapped all the way was found within about 3.5 eV, which doesn't show that there is none."}], "note_on_the_runs": "A run of rough relaxations has up to four, with the time of all and the steps of the longest.", "run_times": ["rough r²SCAN relaxations of a search, in our DFT code, 6 runs (167 atoms): 234 to 446 s each on 8 vCPUs (AMD EPYC).", "rough r²SCAN bands, with their saddles and descents, in our DFT code, 38 runs (167 atoms): 160 to 1,526 s each on 8 vCPUs (AMD EPYC, AMD EPYC 9755, Intel Xeon).", "a rough r²SCAN saddle and its descents, in our DFT code, 5 runs (167 atoms): 411 to 760 s each on 4 vCPUs (AMD EPYC, AMD EPYC 9755, Intel Xeon).", "r²SCAN saddle search and single point, in our DFT code, 5 runs (167 atoms): 249 to 634 s each on 8 vCPUs (AMD EPYC, AMD EPYC 9755).", "single points in HSE06, DD-PBE0, HISS, with the search for lower states, in our DFT code, 2 runs (167 atoms): 38 to 39 s each on one H100.", "HSE06 saddle search and single point, in our DFT code (167 atoms): 30 s on one H100.", "r²SCAN relaxation and single point, in our DFT code, 4 runs (167 atoms): 202 to 318 s each on 8 vCPUs (AMD EPYC, AMD EPYC 9755).", "HSE06 relaxation and single point, in our DFT code (167 atoms): 25 s on one H100.", "the whole cell's rough r²SCAN force constants, by finite differences, in our DFT code, 3 runs (167 atoms): 167 to 183 s each on one H100.", "single points in HSE06, DD-PBE0, HISS, with the search for lower states, in our DFT code, 6 runs (167 atoms): 38 to 54 s each on one H200.", "HSE06 saddle search and single point, in our DFT code, 3 runs (167 atoms): 28 to 37 s each on one H200.", "HSE06 relaxation and single point, in our DFT code, 3 runs (167 atoms): 20 to 27 s each on one H200.", "the whole cell's rough r²SCAN force constants, by finite differences, in our DFT code, 3 runs (167 atoms): 164 to 180 s each on one H200.", "single points in r²SCAN, HSE06, DD-PBE0, HISS, with the search for lower states, in our DFT code, 2 runs (167 atoms): 40 s each on one H100."]}